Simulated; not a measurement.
{"formula": "Li3AuO2", "space_group": "P4_2/mnm", "property": "band gap", "method": {"name": "HSE06, without phonons or spin–orbit coupling, but for the values that name the coupling", "program": "dft", "known_error": "In our tests on 150 semiconductors to which it gave 1 to 4 eV, HSE06 missed the measured gap by 0.3 eV on average, and was up to about 1 eV too narrow in ionic ones."}, "notes": ["The change that spin–orbit coupling makes to the gap is from HSE06 made self-consistent with it.", "In our tests on 16 gaps under 4 eV, HSE06 with the coupling was 0.2 eV narrower than measured on average, and it can be 1 eV narrower in an ionic crystal."], "values": {"band_gap_eV": 3.78, "gap_type": "direct", "valence_top_at": "Z", "conduction_bottom_at": "Z", "least_direct_gap_eV": 3.78, "band_gap_with_spin_orbit_eV": 3.57, "least_direct_gap_with_spin_orbit_eV": 3.57}, "structure": {"cell": {"a": 8.7, "c": 3.782}, "sites": [["Li", "4f", 0.187, 0.187, 0], ["Li", "8i", 0.1401, 0.5115, 0], ["Au", "4g", 0.1447, 0.8553, 0], ["O", "8i", 0.0159, 0.3117, 0]], "relaxed_in": "r²SCAN", "starting_structure": "a guess, made by putting other elements into another crystal's structure, and relaxing or resizing it with learned potentials"}, "ground_state": {"method": "r²SCAN", "program": "dft", "energy_above_hull_meV_per_atom": 57, "band_gap_eV": 3.05, "band_gap_with_spin_orbit_eV": 2.84, "magnetic_order": "none"}, "run_times": {"this_property": ["HSE06 single point with band energies, 2 runs (24 atoms): 17 s (45 k-points, bands at 6 k-points) and 20 s (12 k-points, bands at 3 k-points) on 16 vCPUs.", "HSE06+SOC single point with band energies (24 atoms, 12 k-points, bands at 3 k-points): 37 s on 16 vCPUs (AMD EPYC).", "Together these used 20 vCPU-minutes."]}}